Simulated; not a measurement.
{"title": "Ge dissolved in Ta₂AlC", "series": ["Ge in conducting carbides, between the sites", "Ge in conducting carbides, on a metal's site", "Ge in conducting carbides, on a non-metal's site", "Guests in Ta₂AlC, between the sites", "Guests in Ta₂AlC, on the Al site", "Guests in Ta₂AlC, on the C site", "Guests in Ta₂AlC, on the Ta site"], "method": "Plane-wave PAW DFT in our DFT code, in a neutral periodic cell of the ideal crystal, of fixed size, at 0 K, with no zero-point energy or spin–orbit coupling. The learned potential PET-OMat-S 1.0 proposed starting structures, and gives none of the values. r²SCAN relaxed them with quicker settings: a 2×2×2 k-mesh, a smearing of 0.2 eV, coarser grids, larger cores for a host's late metals, and plane waves that fade out around 390 eV. r²SCAN's energies are single points at those structures, on a 6×6×5 mesh (interpolated from a coarser one) with that cutoff at 390 eV and a search for lower electronic and magnetic states, and are extrapolated from a smearing of 0.1 eV to none. PBEsol, RPBE and optB86b-vdW gave single points on the coarse mesh, with spin only where r²SCAN has moments and with those structures stretched to each one's own lattice, and take r²SCAN's correction for the mesh. Tantalum has 13 valence electrons.", "definitions": "A solution energy is that of putting one guest atom in the crystal, and is positive where that costs energy. The guest comes from diamond-cubic Ge. A removed host atom joins its own pure element (body-centred cubic Ta; face-centred cubic Al; diamond), so energies for different sites aren't for one equilibrium. A relaxation volume is by how much the defect would swell the crystal at a fixed shape (which the bulk modulus also assumes), from the cell's pressure. The strain energy is roughly what that swelling would take off the solution energy, and hasn't been taken off.", "known_errors": "These solution energies haven't been checked against measurements. In tests, a final mesh 1.6 times as dense moved 9 solution energies by 0.03 eV on average (0.9% of their size, and 0.06 eV at most). Cells of twice the size moved 15 solution energies by 0.05 eV on average (1.4% of their size, and 0.19 eV at most). VASP in our DFT code's place moved 9 solution energies by 0.01 eV on average (0.3% of their size, and 0.03 eV at most).", "host": {"name": "Ta₂AlC", "structure": "layered MAX phase", "space_group": "P6_3/mmc (194)", "r²SCAN lattice constants, Å": [3.076, 3.076, 13.93], "r²SCAN bulk modulus, GPa": 205, "supercell": "128 sites, at least 12.3 Å from their images", "formation energy, eV per atom": {"r²SCAN": -0.62, "PBEsol": -0.58, "RPBE": -0.56, "optB86b-vdW": -0.57}}, "sites": {"on the Ta site": {"solution energy, eV": {"against pure Ta": {"r²SCAN": 4.19, "PBEsol": 4.07, "RPBE": 3.93, "optB86b-vdW": 3.97}}, "agreement": "r²SCAN, PBEsol, RPBE and optB86b-vdW put it from 3.93 to 4.19 eV, a spread of 6% of r²SCAN's value.", "in r²SCAN": {"guest's nearest atoms' distances, Å": {"Al": [2.52, 2.53, 2.53], "C": [2.9, 2.9, 2.92], "Ta": [3.14, 3.14, 3.17, 3.17, 3.2, 3.2]}, "guest's moment, μB": 0.0, "relaxation volume, Å³": 3.2, "those distances in the perfect crystal, Å": {"C": [2.18, 2.18, 2.18]}, "guest's distance from the site, Å": 0.95, "largest move of a host atom, Å": 0.38, "strain energy of the fixed cell, eV": 0.0, "atoms around the guest (x y z from it, Å)": "Al 0.00 2.12 1.37; Al -1.83 -1.08 1.36; Al 1.83 -1.08 1.36; C -1.56 0.88 -2.28; C 1.56 0.88 -2.28; C 0.00 -1.83 -2.28; Ta -1.52 2.57 -0.99; Ta 1.52 2.57 -0.99; Ta -3.01 -0.01 -1.00; Ta 3.01 -0.01 -1.00; Ta -1.48 -2.65 -1.00; Ta 1.49 -2.65 -1.00; Ta 0.00 -0.03 3.41"}}, "on the Al site": {"solution energy, eV": {"against pure Al": {"r²SCAN": 0.47, "PBEsol": 0.15, "RPBE": 0.39, "optB86b-vdW": 0.25}}, "agreement": "r²SCAN, PBEsol, RPBE and optB86b-vdW put it from 0.15 to 0.47 eV, a spread of 68% of r²SCAN's value.", "in r²SCAN": {"guest's nearest atoms' distances, Å": {"Ta": [2.81, 2.81, 2.82, 2.82, 2.83, 2.83], "Al": [3.14, 3.14, 3.14, 3.14, 3.14, 3.14]}, "guest's moment, μB": 0.0, "relaxation volume, Å³": -1.2, "those distances in the perfect crystal, Å": {"Ta": [2.85, 2.85, 2.85, 2.85, 2.85, 2.85], "Al": [3.08, 3.08, 3.08, 3.08, 3.08, 3.08]}, "guest's distance from the site, Å": 0.0, "largest move of a host atom, Å": 0.07, "strain energy of the fixed cell, eV": 0.0, "atoms around the guest (x y z from it, Å)": "Ta 1.54 0.87 2.19; Ta -1.54 0.87 -2.19; Ta -1.54 0.87 2.19; Ta 1.54 0.87 -2.19; Ta 0.00 -1.79 2.19; Ta 0.00 -1.79 -2.19; Al -1.59 -2.71 0.00; Al 1.55 2.73 0.00; Al -1.55 2.73 0.00; Al 1.59 -2.71 0.00; Al -3.14 -0.02 0.00; Al 3.14 -0.02 0.00"}}, "on the C site": {"solution energy, eV": {"against pure C": {"r²SCAN": 5.15, "PBEsol": 4.87, "RPBE": 4.96, "optB86b-vdW": 4.89}}, "agreement": "r²SCAN, PBEsol, RPBE and optB86b-vdW put it from 4.87 to 5.15 eV, a spread of 5% of r²SCAN's value.", "in r²SCAN": {"guest's nearest atoms' distances, Å": {"Ta": [2.37, 2.37, 2.38, 2.38, 2.38, 2.38]}, "guest's moment, μB": 0.0, "relaxation volume, Å³": 15.9, "those distances in the perfect crystal, Å": {"Ta": [2.18, 2.18, 2.18, 2.18, 2.18, 2.18]}, "guest's distance from the site, Å": 0.0, "largest move of a host atom, Å": 0.21, "strain energy of the fixed cell, eV": 0.09, "atoms around the guest (x y z from it, Å)": "Ta 0.00 1.94 1.37; Ta 0.00 -1.94 -1.37; Ta -1.68 0.99 -1.37; Ta -1.68 -0.99 1.37; Ta 1.68 0.99 -1.37; Ta 1.68 -0.99 1.37; C -3.10 0.00 0.00; C 3.10 0.00 0.00; C -1.55 -2.69 0.00; C 1.55 -2.69 0.00; C 1.55 2.69 0.00; C -1.55 2.69 0.00"}}, "added, as an interstitial": {"solution energy, eV": {"r²SCAN": 2.53, "PBEsol": 2.16, "RPBE": 2.48, "optB86b-vdW": 2.26}, "agreement": "r²SCAN, PBEsol, RPBE and optB86b-vdW put it from 2.16 to 2.53 eV, a spread of 15% of r²SCAN's value.", "in r²SCAN": {"form": "The guest lies off the sites, 1.76 Å from the nearest.", "guest's nearest atoms' distances, Å": {"Al": [2.35, 2.35, 2.36], "Ta": [2.79, 2.79, 2.79, 2.79, 2.79, 2.79]}, "guest's moment, μB": 0.0, "relaxation volume, Å³": 11.9, "atoms around the guest (x y z from it, Å)": "Al 0.03 -2.35 0.00; Al -2.01 1.22 0.00; Al 2.00 1.24 0.00; Ta -1.53 -0.88 2.15; Ta -1.53 -0.88 -2.16; Ta 0.00 1.78 2.15; Ta 1.54 -0.88 2.15; Ta 0.00 1.78 -2.15; Ta 1.54 -0.88 -2.16; C 0.00 0.02 3.44; C 0.00 0.02 -3.44", "strain energy of the fixed cell, eV": 0.05}}}, "run_times": ["r²SCAN relaxation of the perfect supercell, in our DFT code (128 atoms): 80 s on 16 vCPUs (AMD EPYC).", "r²SCAN single points at the full cutoff, on the fine mesh with a search for lower electronic states, and on the coarse mesh, in our DFT code (128 atoms): 468 s on 32 vCPUs (AMD EPYC).", "single points in PBEsol, RPBE, optB86b-vdW, in our DFT code (128 atoms): 204 s on 8 vCPUs (AMD EPYC).", "relaxations of a reference crystal or molecule in each functional, in our DFT code, 10 runs (1 to 8 atoms): 4 to 43 s each on 8 vCPUs (AMD EPYC, Intel Xeon).", "a search for single sites' forms with the learned potential PET-OMat-S 1.0, which only proposes structures, 3 runs (128 atoms): 55 to 100 s each on 4 vCPUs (Intel Xeon).", "r²SCAN relaxations of one site, in our DFT code, 3 runs (128 atoms): 80 to 109 s each on 8 vCPUs (AMD EPYC 9755).", "r²SCAN single points at the full cutoff, on the fine mesh with a search for lower electronic states, and on the coarse mesh, in our DFT code, 8 runs (128 to 129 atoms): 30 to 37 s each on one H100.", "single points in PBEsol, RPBE, optB86b-vdW, in our DFT code, 4 runs (128 to 129 atoms): 10 to 30 s each on one H100.", "a search for forms and paths with the learned potential PET-OMat-S 1.0, which only proposes structures (129 atoms): 1,309 s on 8 vCPUs (AMD EPYC).", "a stretch of the search for the lowest path, which is many r²SCAN relaxations and elastic bands, in our DFT code (129 atoms): 386 s on one H100."]}